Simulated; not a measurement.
{"material": "Fd-3m Si(110) on Pmc2₁ InGaN₂(100) [wurtzite (11-20)]", "family": "junctions of semiconductors and insulators", "design": {"substrate": "InGaN2", "film": "Si", "fit": 1}, "method": "One abrupt interface between two stoichiometric slabs in vacuum, at 0 K, with the film strained to the substrate. Indices are on the axes of each space group's standard setting. Each crystal was relaxed beforehand in r²SCAN+rVV10 in VASP. The learned potential PET-MAD ranked its faces and endings, and with D3 chose the arrangement, and but for magnetic metals and some other magnets set the film's thinning and inner displacements and each slab's far face, which DFT holds as they are. r²SCAN+rVV10 in our DFT code (PAW, 480 eV, dipole correction) relaxed up to 6 Å on each side of the interface, and the same atoms of each slab alone, for up to three pairs of endings. The values are those of the pair with the highest work of separation less the cost of its two cuts, which is the potential's less what the bare slabs gain in DFT. Band edges are those of the unstrained bulk crystals in HSE06, plus any spin–orbit shift from r²SCAN in VASP, lined up by the atoms' potentials in each slab's middle, and followed to the interface along any field there.", "check_against_measurements": {"summary": "The valence offsets were compared with published measurements on 103 pairs, whatever face was measured, and the conduction offsets on 40, many of them derived from measured gaps. They were 0.91 and 0.93 eV off (root mean square). Half of the valence offsets were within 0.38 eV, but 19 missed by over 1 eV, and the worst by 3.9 eV. Sorted afterwards, those with a face that is said to be made neutral by a partly filled plane, or with a warning of a field, did no better than predicting no change, and those with a gap of over 6 eV were about 1.2 eV off. The work and the dipole are unchecked. About a fifth of the library was added after this comparison: most of its magnets, ordered alloys and semimetals, every crystal of over 24 atoms, and those with Pr, Nd or a noble gas.", "properties": {"valence offset": {"bar": "missed, with a mean error in a change of 0.92 eV, against a bar of 0.35 and 1.76 for predicting no change", "least_change_taken_as_resolved": "0.95 eV"}, "conduction offset": {"bar": "missed, with a mean error in a change of 0.70 eV, against a bar of 0.35 and 1.42 for predicting no change", "least_change_taken_as_resolved": "0.95 eV"}}}, "known_limit": "Our DFT code often warns that a k-mesh, which is shifted off Γ, lacks the crystal's symmetry. For 107 bulk crystals with that warning, the HSE06 gaps were within 0.1 eV of VASP's. Its effect on the slabs is untested.", "warnings": ["Under this face, InGaN₂'s ordered cell has planes with unlike shares of In and Ga, where a random alloy's are alike. So its bare levels and the values belong to this ordering and ending, and needn't be the alloy's.", "InGaN₂ is a small ordered cell, which stands for a crystal whose mixed atoms are usually disordered. Its gap and band edges may differ from a random one's by a few tenths of an eV.", "Nothing tests how far the two crystals would react in time, or whether this interface could be grown. Other faces, endings or oxygen contents can give very different values."], "caution": "Some of these results are doubtful; see the notes after them.", "substrate": {"formula": "InGaN2", "space_group": "Pmc2_1", "lattice_lengths_A": [3.341, 5.848, 5.45], "face": "(100)", "cells_in_the_ending": 1, "outer_planes_before_relaxing": "In₂N₂, Ga₂N₂ at 1.7 Å", "on_the_relaxed_bare_face": "each element's outermost atom lies at a depth of 0.0 Å for N, 0.1 Å for In and 1.6 Å for Ga", "hse06_gap_eV": 1.59, "r2scan_rvv10_gap_without_spin_orbit_coupling_eV": 0.82, "spin_orbit_coupling_included": true, "bare_ionisation_energy_eV": 5.53, "bare_electron_affinity_eV": 3.94}, "film": {"formula": "Si", "space_group": "Fd-3m", "lattice_lengths_A": [5.431, 5.431, 5.431], "face": "(110)", "cells_in_the_ending": 1, "outer_planes_before_relaxing": "Si₂, Si₂ at 1.9 Å", "note": "The lattice lengths are the unstrained crystal's, and the bare levels the strained film's.", "hse06_gap_eV": 1.12, "r2scan_rvv10_gap_without_spin_orbit_coupling_eV": 0.72, "spin_orbit_coupling_included": false, "bare_ionisation_energy_eV": 5.57, "bare_electron_affinity_eV": 4.45}, "fit": "3 cells of Si(110) on 2 of InGaN₂(100), with [001] along [001], in 63.7 Å² and 190 atoms; the film is strained by +1.5% and +0.3% in the plane and −0.3% along its normal", "values": {"valence_offset_eV": 0.94, "conduction_offset_eV": 0.46, "work_of_separation_J_per_m2": 2.47, "shortest_distance_across_A": 1.74, "interface_dipole_eV": 0.98, "alignment": "staggered (type II), with the lower conduction edge in InGaN₂ and the higher valence edge in Si"}, "standard_errors": {"work_of_separation_J_per_m2": 0.09, "valence_offset_eV": 0.21, "conduction_offset_eV": 0.21, "interface_dipole_eV": 0.39, "shortest_distance_across_A": 0.03}, "definitions": {"valence_offset_eV": "The film's valence edge less the substrate's.", "conduction_offset_eV": "The film's conduction edge less the substrate's.", "work_of_separation_J_per_m2": "The energy to part the interface into two relaxed slabs, with the film still strained.", "shortest_distance_across_A": "The shortest distance between an atom of the substrate and one of the film.", "interface_dipole_eV": "How far joining raises the film's levels against the substrate's, from where a common vacuum level puts them.", "standard_errors": "Rough allowances for tied endings, a field in a slab, charge in r²SCAN's bands or a semimetal's gap on the k-mesh. They aren't statistical, and leave out the method's own error."}, "search": ["the learned potential PET-MAD, with D3's dispersion, relaxed 32 placings of 2 pairs of endings, and has a work of separation of 2.39 J/m² for this one", "InGaN₂ ends, before relaxing and in one cell of its face, in In₂N₂, Ga₂N₂ at 1.7 Å", "Si ends, before relaxing and in one cell of its face, in Si₂, Si₂ at 1.9 Å", "InGaN₂'s indices are on its ordered cell's axes, and its (100) is the (11-20) face of its parent wurtzite", "the far face of Si, away from the interface, is capped with hydrogen, which the count of atoms includes"], "other_endings": ["in the same DFT with InGaN₂ ending in Ga₂N₂, In₂N₂ at 1.7 Å, which ranks 0.18 J/m² behind: valence offset +1.36 eV, conduction offset +0.88 eV, dipole +0.21 eV and work of separation 2.29 J/m², with a bare ionisation energy of 6.71 eV for InGaN₂ and Si–N nearest across (its joined cell's furthest atom, of Ga, moved 0.43 Å; less sure, for a field in a slab, charge in r²SCAN's own bands and states deep in a bare slab's gap)", "another pair of endings ties with the first, in this ranking or in the potential's alone, so its values could have come first"], "bonding": "shortest distance across 1.74 Å (Si–N, the film's atom first); contacts within 1.17 times their covalent radii and 0.7 Å of both atoms' shortest: Si–N 4.7 per nm² at 1.74–1.80 Å, Si–In 4.7 per nm² at 2.44–2.54 Å", "structure": {"cell_A": [[5.45, 0.0, 0.0], [0.0, 11.697, 0.0], [0.0, 0.0, 60.48]], "symbols": "Ga Ga N N In In N N Ga Ga N N In In N N Ga Ga N N In In N N Ga Ga N N In In N N Ga Ga N N In In N N Ga Ga N N In In N N Ga Ga N N In In N N Ga Ga N N In In N N Ga Ga N N In In N N Ga Ga N N In In N N Ga Ga N N In In N N Ga Ga N N In In N N Ga Ga N N In In N N Ga Ga N N In In N N Si Si Si Si Si Si Si Si Si Si Si Si Si Si Si Si Si Si Si Si Si Si Si Si H H Si Si Si Si Si Si Si Si Si Si Si Si Si Si Si Si Si Si Si Si Si Si Si Si H H Si Si Si Si Si Si Si Si Si Si Si Si Si Si Si Si Si Si Si Si Si Si Si Si H H", "substrate_atoms": 112, "positions_from_the_learned_potential_A": [[2.82, 3.64, 7.61], [0.09, 2.21, 7.61], [4.62, 3.78, 7.28], [1.89, 2.07, 7.28], [5.43, 4.88, 8.92], [2.7, 0.97, 8.92], [2.15, 4.76, 9.02], [4.87, 1.09, 9.02], [2.74, 3.85, 10.7], [0.01, 2.0, 10.7], [4.68, 3.78, 10.64], [1.96, 2.07, 10.65], [0.0, 4.84, 12.33], [2.73, 1.01, 12.33], [2.17, 4.77, 12.33], [4.9, 1.08, 12.33], [2.73, 3.86, 14.0], [0.01, 1.99, 14.0], [4.68, 3.76, 14.0], [1.95, 2.09, 14.0], [0.0, 4.84, 15.67], [2.73, 1.01, 15.67], [2.17, 4.77, 15.67], [4.9, 1.08, 15.67], [2.73, 3.86, 17.34], [0.01, 1.99, 17.34], [4.68, 3.76, 17.34], [1.95, 2.09, 17.34], [0.0, 4.84, 19.01], [2.73, 1.01, 19.01], [2.17, 4.77, 19.01], [4.9, 1.08, 19.01], [2.73, 3.86, 20.68], [0.01, 1.99, 20.68], [4.68, 3.76, 20.68], [1.95, 2.09, 20.68], [0.0, 4.84, 22.35], [2.73, 1.01, 22.35], [2.17, 4.77, 22.35], [4.9, 1.08, 22.35], [2.73, 3.86, 24.03], [0.01, 1.99, 24.03], [4.68, 3.76, 24.03], [1.95, 2.09, 24.03], [5.42, 4.84, 25.7], [2.71, 1.01, 25.73], [2.13, 4.78, 25.7], [4.87, 1.04, 25.57], [2.62, 3.84, 27.33], [5.36, 1.96, 27.23], [4.56, 3.75, 27.3], [1.83, 2.11, 27.38], [4.74, 4.5, 29.24], [2.63, 0.99, 29.07], [2.55, 4.92, 29.21], [4.59, 0.88, 28.5], [2.82, 9.48, 7.61], [0.09, 8.06, 7.61], [4.62, 9.63, 7.28], [1.89, 7.91, 7.28], [5.43, 10.72, 8.92], [2.7, 6.82, 8.92], [2.15, 10.61, 9.02], [4.87, 6.94, 9.02], [2.74, 9.7, 10.7], [0.01, 7.85, 10.7], [4.68, 9.63, 10.64], [1.96, 7.92, 10.65], [0.0, 10.69, 12.33], [2.73, 6.86, 12.33], [2.17, 10.62, 12.33], [4.9, 6.93, 12.33], [2.73, 9.71, 14.0], [0.01, 7.84, 14.0], [4.68, 9.61, 14.0], [1.95, 7.93, 14.0], [0.0, 10.69, 15.67], [2.73, 6.86, 15.67], [2.17, 10.62, 15.67], [4.9, 6.93, 15.67], [2.73, 9.71, 17.34], [0.01, 7.84, 17.34], [4.68, 9.61, 17.34], [1.95, 7.93, 17.34], [0.0, 10.69, 19.01], [2.73, 6.86, 19.01], [2.17, 10.62, 19.01], [4.9, 6.93, 19.01], [2.73, 9.71, 20.68], [0.01, 7.84, 20.68], [4.68, 9.61, 20.68], [1.95, 7.93, 20.68], [0.0, 10.69, 22.35], [2.73, 6.86, 22.35], [2.17, 10.62, 22.35], [4.9, 6.93, 22.35], [2.73, 9.71, 24.03], [0.01, 7.84, 24.03], [4.68, 9.61, 24.03], [1.95, 7.93, 24.03], [5.43, 10.67, 25.73], [2.74, 6.83, 25.67], [2.16, 10.6, 25.74], [4.91, 6.92, 25.71], [2.72, 9.66, 27.35], [0.06, 7.76, 27.37], [4.68, 9.48, 27.38], [1.99, 7.86, 27.37], [5.14, 10.68, 29.06], [2.88, 7.11, 29.13], [2.24, 10.32, 29.13], [5.03, 6.86, 29.13], [4.45, 11.19, 51.97], [3.13, 1.44, 51.97], [1.73, 1.44, 50.08], [0.39, 11.18, 50.08], [4.46, 11.18, 48.18], [3.12, 1.43, 48.18], [1.74, 1.43, 46.27], [0.39, 11.17, 46.27], [4.46, 11.17, 44.36], [3.11, 1.43, 44.36], [1.74, 1.43, 42.44], [0.39, 11.17, 42.44], [4.46, 11.17, 40.53], [3.11, 1.43, 40.53], [1.74, 1.43, 38.61], [0.39, 11.17, 38.61], [4.46, 11.17, 36.7], [3.11, 1.43, 36.7], [1.7, 1.43, 34.85], [0.41, 11.14, 34.84], [4.32, 11.15, 33.09], [3.09, 1.46, 32.99], [1.55, 1.38, 31.25], [0.38, 11.08, 31.42], [5.3, 11.19, 53.2], [2.27, 1.44, 53.2], [4.45, 3.39, 51.97], [3.13, 5.34, 51.97], [1.73, 5.33, 50.08], [0.39, 3.38, 50.08], [4.46, 3.38, 48.18], [3.12, 5.33, 48.18], [1.74, 5.33, 46.27], [0.39, 3.38, 46.27], [4.46, 3.38, 44.36], [3.11, 5.33, 44.36], [1.74, 5.33, 42.44], [0.39, 3.38, 42.44], [4.46, 3.38, 40.53], [3.11, 5.33, 40.53], [1.74, 5.33, 38.61], [0.39, 3.38, 38.61], [4.46, 3.38, 36.7], [3.11, 5.33, 36.7], [1.78, 5.37, 34.73], [0.42, 3.42, 34.83], [4.42, 3.42, 33.01], [3.19, 5.39, 32.78], [1.85, 5.12, 30.83], [0.38, 3.37, 31.21], [5.3, 3.39, 53.2], [2.27, 5.34, 53.2], [4.45, 7.29, 51.97], [3.13, 9.24, 51.97], [1.73, 9.23, 50.08], [0.39, 7.28, 50.08], [4.46, 7.28, 48.18], [3.12, 9.23, 48.18], [1.74, 9.23, 46.27], [0.39, 7.28, 46.27], [4.46, 7.28, 44.36], [3.11, 9.22, 44.36], [1.74, 9.23, 42.44], [0.39, 7.28, 42.44], [4.46, 7.28, 40.53], [3.11, 9.22, 40.53], [1.74, 9.23, 38.61], [0.39, 7.28, 38.61], [4.46, 7.28, 36.7], [3.11, 9.22, 36.7], [1.77, 9.19, 34.71], [0.38, 7.28, 34.74], [4.6, 7.31, 32.7], [3.12, 9.18, 32.71], [1.87, 9.46, 30.62], [0.49, 7.21, 30.61], [5.3, 7.29, 53.2], [2.27, 9.24, 53.2]], "relaxed_positions_A": [[2.82, 3.64, 7.61], [0.09, 2.21, 7.61], [4.62, 3.78, 7.28], [1.89, 2.07, 7.28], [5.43, 4.88, 8.92], [2.7, 0.97, 8.92], [2.15, 4.76, 9.02], [4.87, 1.09, 9.02], [2.74, 3.85, 10.7], [0.01, 2.0, 10.7], [4.68, 3.78, 10.64], [1.96, 2.07, 10.65], [0.0, 4.84, 12.33], [2.73, 1.01, 12.33], [2.17, 4.77, 12.33], [4.9, 1.08, 12.33], [2.73, 3.86, 14.0], [0.01, 1.99, 14.0], [4.68, 3.76, 14.0], [1.95, 2.09, 14.0], [0.0, 4.84, 15.67], [2.73, 1.01, 15.67], [2.17, 4.77, 15.67], [4.9, 1.08, 15.67], [2.73, 3.86, 17.34], [0.01, 1.99, 17.34], [4.68, 3.76, 17.34], [1.95, 2.09, 17.34], [0.0, 4.84, 19.01], [2.73, 1.01, 19.01], [2.17, 4.77, 19.01], [4.9, 1.08, 19.01], [2.73, 3.86, 20.68], [0.01, 1.99, 20.68], [4.68, 3.76, 20.68], [1.95, 2.09, 20.68], [0.0, 4.84, 22.35], [2.73, 1.01, 22.35], [2.17, 4.77, 22.35], [4.9, 1.08, 22.35], [2.73, 3.86, 24.03], [0.01, 1.99, 24.03], [4.68, 3.76, 24.03], [1.95, 2.09, 24.03], [5.41, 4.82, 25.71], [2.7, 1.03, 25.78], [2.11, 4.79, 25.66], [4.86, 1.05, 25.55], [2.59, 3.93, 27.32], [5.3, 1.95, 27.23], [4.52, 3.75, 27.32], [1.76, 2.21, 27.36], [4.75, 4.57, 29.26], [2.66, 1.4, 29.12], [2.57, 5.02, 29.23], [4.38, 0.74, 28.31], [2.82, 9.48, 7.61], [0.09, 8.06, 7.61], [4.62, 9.63, 7.28], [1.89, 7.91, 7.28], [5.43, 10.72, 8.92], [2.7, 6.82, 8.92], [2.15, 10.61, 9.02], [4.87, 6.94, 9.02], [2.74, 9.7, 10.7], [0.01, 7.85, 10.7], [4.68, 9.63, 10.64], [1.96, 7.92, 10.65], [0.0, 10.69, 12.33], [2.73, 6.86, 12.33], [2.17, 10.62, 12.33], [4.9, 6.93, 12.33], [2.73, 9.71, 14.0], [0.01, 7.84, 14.0], [4.68, 9.61, 14.0], [1.95, 7.93, 14.0], [0.0, 10.69, 15.67], [2.73, 6.86, 15.67], [2.17, 10.62, 15.67], [4.9, 6.93, 15.67], [2.73, 9.71, 17.34], [0.01, 7.84, 17.34], [4.68, 9.61, 17.34], [1.95, 7.93, 17.34], [0.0, 10.69, 19.01], [2.73, 6.86, 19.01], [2.17, 10.62, 19.01], [4.9, 6.93, 19.01], [2.73, 9.71, 20.68], [0.01, 7.84, 20.68], [4.68, 9.61, 20.68], [1.95, 7.93, 20.68], [0.0, 10.69, 22.35], [2.73, 6.86, 22.35], [2.17, 10.62, 22.35], [4.9, 6.93, 22.35], [2.73, 9.71, 24.03], [0.01, 7.84, 24.03], [4.68, 9.61, 24.03], [1.95, 7.93, 24.03], [5.41, 10.68, 25.76], [2.75, 6.82, 25.64], [2.15, 10.61, 25.76], [4.9, 6.9, 25.7], [2.74, 9.57, 27.31], [0.08, 7.75, 27.37], [4.7, 9.47, 27.37], [1.98, 7.81, 27.31], [4.74, 10.58, 29.21], [2.95, 7.25, 29.09], [2.76, 9.55, 29.42], [5.07, 6.85, 29.18], [4.49, 11.14, 52.04], [3.17, 1.39, 52.04], [1.78, 1.39, 50.16], [0.44, 11.14, 50.16], [4.5, 11.13, 48.25], [3.16, 1.39, 48.25], [1.78, 1.38, 46.34], [0.43, 11.13, 46.34], [4.51, 11.13, 44.43], [3.16, 1.38, 44.43], [1.78, 1.38, 42.51], [0.43, 11.13, 42.51], [4.51, 11.13, 40.6], [3.16, 1.38, 40.6], [1.78, 1.38, 38.68], [0.43, 11.13, 38.69], [4.51, 11.13, 36.77], [3.16, 1.38, 36.77], [1.75, 1.38, 34.9], [0.43, 11.1, 34.88], [4.4, 11.08, 33.07], [3.14, 1.41, 33.03], [1.58, 1.4, 31.3], [0.46, 11.07, 31.35], [5.35, 11.14, 53.27], [2.32, 1.39, 53.27], [4.49, 3.34, 52.04], [3.17, 5.29, 52.04], [1.78, 5.29, 50.16], [0.44, 3.34, 50.16], [4.5, 3.33, 48.25], [3.16, 5.28, 48.25], [1.78, 5.28, 46.34], [0.43, 3.33, 46.34], [4.51, 3.33, 44.43], [3.16, 5.28, 44.43], [1.78, 5.28, 42.51], [0.43, 3.33, 42.51], [4.51, 3.33, 40.6], [3.16, 5.28, 40.6], [1.78, 5.28, 38.68], [0.43, 3.33, 38.69], [4.51, 3.33, 36.77], [3.16, 5.28, 36.77], [1.81, 5.32, 34.81], [0.45, 3.36, 34.89], [4.45, 3.38, 33.06], [3.19, 5.34, 32.85], [1.87, 5.17, 30.87], [0.39, 3.39, 31.22], [5.35, 3.34, 53.27], [2.32, 5.29, 53.27], [4.49, 7.24, 52.04], [3.17, 9.19, 52.04], [1.78, 9.19, 50.16], [0.44, 7.24, 50.16], [4.5, 7.23, 48.25], [3.16, 9.18, 48.25], [1.78, 9.18, 46.34], [0.43, 7.23, 46.34], [4.51, 7.23, 44.43], [3.16, 9.18, 44.43], [1.78, 9.18, 42.51], [0.43, 7.23, 42.51], [4.51, 7.23, 40.6], [3.16, 9.18, 40.6], [1.78, 9.18, 38.68], [0.43, 7.23, 38.69], [4.51, 7.23, 36.77], [3.16, 9.18, 36.77], [1.8, 9.14, 34.82], [0.43, 7.22, 34.82], [4.63, 7.23, 32.8], [3.16, 9.08, 32.87], [1.86, 9.29, 30.89], [0.49, 7.19, 30.72], [5.35, 7.24, 53.27], [2.32, 9.19, 53.27]], "largest_force_eV_per_A": 0.015}, "notes_on_the_results": {"warnings": ["Alone, the slab of Si has states deep in its gap, as a face that isn't fully reconstructed does. Its bare levels, the dipole and the work may therefore be far from a real surface's, and so may the line-up where the crystals hardly bond.", "The joined cell has rearranged, moving an atom of N in InGaN₂ by 1.3 Å, and another search could end elsewhere."]}, "run_times": ["structure search with the learned potential PET-MAD and D3 (190 atoms): 550 s on 16 vCPUs (AMD EPYC).", "r²SCAN+rVV10 potentials and edges of a bulk crystal in our DFT code, 2 runs (2 to 8 atoms): 4 to 5 s each on 16 vCPUs (AMD EPYC, Intel Xeon).", "HSE06 band edges of a bulk crystal in our DFT code, 2 runs (2 to 8 atoms): 6 to 22 s each on 16 vCPUs (AMD EPYC, Intel Xeon).", "r²SCAN+rVV10 relaxation of a slab in our DFT code, 5 runs (78 to 190 atoms): 60 to 598 s each on 16 vCPUs (AMD EPYC).", "r²SCAN+rVV10 single point of a slab in our DFT code, 5 runs (78 to 190 atoms): 21 to 340 s each on 16 vCPUs (AMD EPYC, Intel Xeon)."]}